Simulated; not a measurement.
{"material": "Fm-3m NaI(100) on P2₁/c La₂SiO₅(010)", "family": "junctions of semiconductors and insulators", "design": {"substrate": "La2SiO5", "film": "NaI", "fit": 1}, "method": "One abrupt interface between two stoichiometric slabs in vacuum, at 0 K, with the film strained to the substrate. Indices are on the axes of each space group's standard setting. Each crystal was relaxed beforehand in r²SCAN+rVV10 in VASP. The learned potential PET-MAD ranked its faces and endings, and with D3 chose the arrangement, and but for magnetic metals and some other magnets set the film's thinning and inner displacements and each slab's far face, which DFT holds as they are. r²SCAN+rVV10 in our DFT code (PAW, 480 eV, dipole correction) relaxed up to 6 Å on each side of the interface, and the same atoms of each slab alone, for up to three pairs of endings. The values are those of the pair with the highest work of separation less the cost of its two cuts, which is the potential's less what the bare slabs gain in DFT. Band edges are those of the unstrained bulk crystals in HSE06, plus any spin–orbit shift from r²SCAN in VASP, lined up by the atoms' potentials in each slab's middle, and followed to the interface along any field there.", "check_against_measurements": {"summary": "The valence offsets were compared with published measurements on 103 pairs, whatever face was measured, and the conduction offsets on 40, many of them derived from measured gaps. They were 0.91 and 0.93 eV off (root mean square). Half of the valence offsets were within 0.38 eV, but 19 missed by over 1 eV, and the worst by 3.9 eV. Sorted afterwards, those with a face that is said to be made neutral by a partly filled plane, or with a warning of a field, did no better than predicting no change, and those with a gap of over 6 eV were about 1.2 eV off. The work and the dipole are unchecked. About a fifth of the library was added after this comparison: most of its magnets, ordered alloys and semimetals, every crystal of over 24 atoms, and those with Pr, Nd or a noble gas.", "properties": {"valence offset": {"bar": "missed, with a mean error in a change of 0.92 eV, against a bar of 0.35 and 1.76 for predicting no change", "least_change_taken_as_resolved": "0.95 eV"}, "conduction offset": {"bar": "missed, with a mean error in a change of 0.70 eV, against a bar of 0.35 and 1.42 for predicting no change", "least_change_taken_as_resolved": "0.95 eV"}}}, "known_limit": "Our DFT code often warns that a k-mesh, which is shifted off Γ, lacks the crystal's symmetry. For 107 bulk crystals with that warning, the HSE06 gaps were within 0.1 eV of VASP's. Its effect on the slabs is untested.", "warnings": ["Only those faces of La₂SiO₅ that have small cells were tried, so it may have one of lower energy.", "Nothing tests how far the two crystals would react in time, or whether this interface could be grown. Other faces, endings or oxygen contents can give very different values."], "caution": "Some of these results are doubtful; see the notes after them.", "substrate": {"formula": "La2SiO5", "space_group": "P2_1/c", "lattice_lengths_A": [9.279, 7.502, 7.012], "face": "(010)", "cells_in_the_ending": 1, "outer_planes_before_relaxing": "O, La₂O₂ at 0.8 Å, SiO at 1.3 Å, O at 1.6 Å", "on_the_relaxed_bare_face": "each element's outermost atom lies at a depth of 0.0 Å for O, 0.9 Å for La and 1.2 Å for Si", "hse06_gap_eV": 6.24, "r2scan_rvv10_gap_without_spin_orbit_coupling_eV": 5.07, "spin_orbit_coupling_included": true, "bare_ionisation_energy_eV": 6.88, "bare_electron_affinity_eV": 0.64}, "film": {"formula": "NaI", "space_group": "Fm-3m", "lattice_lengths_A": [6.381, 6.381, 6.381], "face": "(100)", "cells_in_the_ending": 1, "outer_planes_before_relaxing": "NaI, NaI at 3.2 Å", "on_the_relaxed_bare_face": "each element's outermost atom lies at a depth of 0.0 Å for I and 0.2 Å for Na", "note": "The lattice lengths are the unstrained crystal's, and the bare levels the strained film's.", "hse06_gap_eV": 4.47, "r2scan_rvv10_gap_without_spin_orbit_coupling_eV": 4.49, "spin_orbit_coupling_included": true, "bare_ionisation_energy_eV": 6.13, "bare_electron_affinity_eV": 1.67}, "fit": "6 cells of NaI(100) on 2 of La₂SiO₅(010), with [01-1] along [100], in 123.3 Å² and 232 atoms; the film is strained by +2.9% and −1.9% in the plane and +0.1% along its normal", "values": {"valence_offset_eV": 1.73, "conduction_offset_eV": -0.04, "work_of_separation_J_per_m2": 0.67, "shortest_distance_across_A": 2.28, "interface_dipole_eV": 0.99, "alignment": "between types I and II, as the two conduction edges are nearly level"}, "standard_errors": {}, "definitions": {"valence_offset_eV": "The film's valence edge less the substrate's.", "conduction_offset_eV": "The film's conduction edge less the substrate's.", "work_of_separation_J_per_m2": "The energy to part the interface into two relaxed slabs, with the film still strained.", "shortest_distance_across_A": "The shortest distance between an atom of the substrate and one of the film.", "interface_dipole_eV": "How far joining raises the film's levels against the substrate's, from where a common vacuum level puts them."}, "search": ["the learned potential PET-MAD, with D3's dispersion, relaxed 32 placings, and has a work of separation of 0.68 J/m² for this one", "La₂SiO₅ ends, before relaxing and in one cell of its face, in O, La₂O₂ at 0.8 Å, SiO at 1.3 Å, O at 1.6 Å", "NaI ends, before relaxing and in one cell of its face, in NaI, NaI at 3.2 Å"], "other_endings": [], "bonding": "shortest distance across 2.28 Å (Na–O, the film's atom first); contacts within 1.17 times their covalent radii and 0.7 Å of both atoms' shortest: Na–O 9.7 per nm² at 2.28–2.56 Å, I–La 6.5 per nm² at 3.26–3.96 Å", "structure": {"cell_A": [[-2.962, 8.794, 0.0], [-14.023, 0.0, 0.0], [0.0, 0.0, 50.4]], "symbols": "O La O O La Si O O O O Si La O O La O O La O O La Si O O O O Si La O O La O O La O O La Si O O O O Si La O O La O O La O O La Si O O O O Si La O O La O O La O O La Si O O O O Si La O O La O O La O O La Si O O O O Si La O O La O O La O O La Si O O O O Si La O O La O O La O O La Si O O O O Si La O O La O O La O O La Si O O O O Si La O O La O O La O O La Si O O O O Si La O O La O Na I Na I Na I Na I Na I Na I Na I Na I Na I Na I Na I Na I Na I Na I Na I Na I Na I Na I Na I Na I Na I Na I Na I Na I Na I Na I Na I Na I Na I Na I Na I Na I Na I Na I Na I Na I", "substrate_atoms": 160, "positions_from_the_learned_potential_A": [[-7.29, 3.74, 6.9], [-6.09, 5.48, 7.94], [-14.21, 1.08, 7.68], [-5.99, 7.81, 7.69], [-8.11, 8.63, 7.74], [-7.39, 2.65, 8.05], [-8.26, 6.3, 8.13], [-3.75, 5.42, 8.48], [-6.21, 3.13, 9.11], [-1.72, 2.62, 9.05], [-2.46, 6.11, 9.2], [-1.85, 0.14, 9.38], [-4.22, 0.94, 9.5], [-9.67, 7.7, 9.61], [-3.92, 3.39, 9.89], [-2.1, 5.21, 10.5], [-5.68, 5.25, 10.53], [-7.49, 3.4, 11.26], [-6.06, 7.77, 11.39], [-0.67, 1.0, 11.42], [-5.44, 0.08, 11.44], [-5.89, 6.2, 11.81], [-5.29, 2.57, 11.87], [-2.82, 3.19, 12.13], [-7.14, 5.59, 12.67], [-4.66, 6.22, 12.92], [-4.1, 2.63, 12.98], [-4.57, 8.69, 13.33], [-9.31, 7.8, 13.34], [-3.9, 1.05, 13.39], [-2.47, 5.37, 13.55], [-4.34, 3.58, 14.25], [-7.84, 3.58, 14.29], [-5.97, 5.37, 14.99], [-0.39, 1.05, 15.15], [-5.81, 7.8, 15.19], [-8.07, 8.69, 15.21], [-7.6, 2.63, 15.56], [-8.17, 6.22, 15.61], [-3.64, 5.59, 15.86], [-6.34, 3.2, 16.42], [-1.8, 2.58, 16.67], [-2.37, 6.17, 16.73], [-1.9, 0.1, 17.08], [-4.17, 0.99, 17.09], [-9.58, 7.74, 17.14], [-4.0, 3.42, 17.3], [-2.13, 5.21, 18.0], [-5.64, 5.21, 18.04], [-7.51, 3.42, 18.74], [-6.07, 7.74, 18.9], [-0.66, 0.99, 18.94], [-5.41, 0.1, 18.96], [-5.88, 6.17, 19.31], [-5.31, 2.58, 19.36], [-2.83, 3.2, 19.61], [-7.15, 5.62, 20.16], [-4.67, 6.22, 20.42], [-4.09, 2.6, 20.48], [-4.55, 8.72, 20.85], [-9.31, 7.77, 20.86], [-3.91, 1.03, 20.89], [-2.48, 5.38, 21.0], [-4.31, 3.54, 21.76], [-7.79, 3.54, 21.7], [-6.01, 5.41, 22.44], [-14.32, 1.08, 22.68], [-5.78, 7.82, 22.72], [-8.09, 8.63, 22.86], [-7.52, 2.65, 23.02], [-8.25, 6.12, 23.17], [-3.72, 5.64, 23.24], [-6.28, 3.32, 23.84], [-1.73, 2.5, 24.18], [-2.46, 6.17, 24.17], [-1.84, 0.07, 24.57], [-4.03, 0.95, 24.61], [-9.68, 7.7, 24.61], [-3.92, 3.31, 24.48], [-2.37, 5.11, 25.36], [-14.3, 3.74, 6.9], [-13.11, 5.48, 7.94], [-7.19, 1.08, 7.68], [-13.0, 7.81, 7.69], [-15.13, 8.63, 7.74], [-14.4, 2.65, 8.05], [-15.27, 6.3, 8.13], [-10.76, 5.42, 8.48], [-13.22, 3.13, 9.11], [-8.73, 2.62, 9.05], [-9.47, 6.11, 9.2], [-8.86, 0.14, 9.38], [-11.23, 0.94, 9.5], [-2.66, 7.7, 9.61], [-10.93, 3.39, 9.89], [-9.12, 5.21, 10.5], [-12.69, 5.25, 10.53], [-14.5, 3.4, 11.26], [-13.08, 7.77, 11.39], [-7.68, 1.0, 11.42], [-12.45, 0.08, 11.44], [-12.9, 6.2, 11.81], [-12.31, 2.57, 11.87], [-9.83, 3.19, 12.13], [-14.15, 5.59, 12.67], [-11.68, 6.22, 12.92], [-11.11, 2.63, 12.98], [-11.58, 8.69, 13.33], [-16.33, 7.8, 13.34], [-10.91, 1.05, 13.39], [-9.48, 5.37, 13.55], [-11.35, 3.58, 14.25], [-14.85, 3.58, 14.29], [-12.98, 5.37, 14.99], [-7.41, 1.05, 15.15], [-12.82, 7.8, 15.19], [-15.08, 8.69, 15.21], [-14.61, 2.63, 15.56], [-15.18, 6.22, 15.61], [-10.65, 5.59, 15.86], [-13.35, 3.2, 16.42], [-8.82, 2.58, 16.67], [-9.38, 6.17, 16.73], [-8.91, 0.1, 17.08], [-11.18, 0.99, 17.09], [-16.59, 7.74, 17.14], [-11.01, 3.42, 17.3], [-9.14, 5.21, 18.0], [-12.65, 5.21, 18.04], [-14.52, 3.42, 18.74], [-13.09, 7.74, 18.9], [-7.67, 0.99, 18.94], [-12.42, 0.1, 18.96], [-12.89, 6.17, 19.31], [-12.32, 2.58, 19.36], [-9.84, 3.2, 19.61], [-14.16, 5.6, 20.16], [-11.68, 6.2, 20.41], [-11.1, 2.59, 20.47], [-11.54, 8.71, 20.84], [-16.34, 7.79, 20.83], [-10.9, 1.02, 20.86], [-9.48, 5.38, 21.03], [-11.33, 3.52, 21.76], [-14.88, 3.55, 21.77], [-13.04, 5.41, 22.43], [-7.3, 1.06, 22.66], [-12.76, 7.83, 22.7], [-15.08, 8.65, 22.76], [-14.56, 2.66, 23.07], [-15.23, 6.17, 23.08], [-10.75, 5.6, 23.27], [-13.33, 3.37, 23.87], [-8.78, 2.56, 24.06], [-9.53, 6.13, 24.24], [-8.84, 0.13, 24.54], [-11.05, 0.98, 24.52], [-16.61, 7.74, 24.56], [-10.99, 3.29, 24.43], [-9.52, 5.1, 25.47], [-2.77, 3.07, 43.33], [-13.96, 1.6, 43.5], [-13.96, 1.61, 40.3], [-2.77, 3.07, 40.23], [-2.78, 3.08, 37.08], [-13.97, 1.61, 37.08], [-13.97, 1.61, 33.89], [-2.78, 3.08, 33.89], [-2.8, 3.04, 30.76], [-13.96, 1.69, 30.93], [-12.25, 0.06, 26.25], [-3.49, 2.88, 27.66], [-4.25, 7.47, 43.33], [-15.44, 6.0, 43.5], [-15.44, 6.01, 40.3], [-4.26, 7.47, 40.23], [-4.26, 7.47, 37.08], [-15.45, 6.01, 37.08], [-15.45, 6.01, 33.89], [-4.26, 7.47, 33.89], [-4.28, 7.61, 30.74], [-15.46, 6.06, 30.3], [-14.68, 3.72, 25.96], [-0.83, 0.01, 27.69], [-8.43, 6.0, 43.33], [-5.6, 4.54, 43.5], [-5.59, 4.55, 40.3], [-8.44, 6.01, 40.23], [-8.44, 6.01, 37.08], [-5.61, 4.54, 37.08], [-5.61, 4.54, 33.89], [-8.44, 6.01, 33.89], [-8.35, 5.95, 30.91], [-5.59, 4.63, 30.68], [-3.02, 5.87, 27.47], [-6.05, 6.14, 26.1], [-6.95, 1.61, 43.33], [-4.12, 0.14, 43.5], [-4.11, 0.15, 40.3], [-6.95, 1.61, 40.23], [-6.96, 1.61, 37.08], [-4.13, 0.15, 37.08], [-4.13, 0.15, 33.89], [-6.96, 1.61, 33.89], [-6.91, 1.68, 30.65], [-4.24, 0.04, 30.49], [-4.77, 0.19, 26.76], [-7.6, 1.24, 27.44], [-12.61, 4.54, 43.33], [-9.78, 3.07, 43.5], [-9.77, 3.08, 40.3], [-12.62, 4.54, 40.23], [-12.62, 4.54, 37.08], [-9.79, 3.08, 37.08], [-9.79, 3.08, 33.89], [-12.62, 4.54, 33.89], [-12.64, 4.44, 30.73], [-9.7, 3.07, 30.78], [-7.71, 3.74, 25.78], [-11.94, 2.91, 27.52], [-11.13, 0.14, 43.33], [-11.26, 7.47, 43.5], [-11.26, 7.48, 40.3], [-11.14, 0.14, 40.23], [-11.14, 0.15, 37.08], [-11.27, 7.47, 37.08], [-11.27, 7.47, 33.89], [-11.14, 0.15, 33.89], [-11.12, 0.21, 30.76], [-11.22, 7.2, 30.36], [-10.47, 5.72, 27.49], [-13.2, 6.5, 26.22]], "relaxed_positions_A": [[-7.29, 3.74, 6.9], [-6.09, 5.48, 7.94], [-14.21, 1.08, 7.68], [-5.99, 7.81, 7.69], [-8.11, 8.63, 7.74], [-7.39, 2.65, 8.05], [-8.26, 6.3, 8.13], [-3.75, 5.42, 8.48], [-6.21, 3.13, 9.11], [-1.72, 2.62, 9.05], [-2.46, 6.11, 9.2], [-1.85, 0.14, 9.38], [-4.22, 0.94, 9.5], [-9.67, 7.7, 9.61], [-3.92, 3.39, 9.89], [-2.1, 5.21, 10.5], [-5.68, 5.25, 10.53], [-7.49, 3.4, 11.26], [-6.06, 7.77, 11.39], [-0.67, 1.0, 11.42], [-5.44, 0.08, 11.44], [-5.89, 6.2, 11.81], [-5.29, 2.57, 11.87], [-2.82, 3.19, 12.13], [-7.14, 5.59, 12.67], [-4.66, 6.22, 12.92], [-4.1, 2.63, 12.98], [-4.57, 8.69, 13.33], [-9.31, 7.8, 13.34], [-3.9, 1.05, 13.39], [-2.47, 5.37, 13.55], [-4.34, 3.58, 14.25], [-7.84, 3.58, 14.29], [-5.97, 5.37, 14.99], [-0.39, 1.05, 15.15], [-5.81, 7.8, 15.19], [-8.07, 8.69, 15.21], [-7.6, 2.63, 15.56], [-8.17, 6.22, 15.61], [-3.64, 5.59, 15.86], [-6.34, 3.2, 16.42], [-1.8, 2.58, 16.67], [-2.37, 6.17, 16.73], [-1.9, 0.1, 17.08], [-4.17, 0.99, 17.09], [-9.58, 7.74, 17.14], [-4.0, 3.42, 17.3], [-2.13, 5.21, 18.0], [-5.64, 5.21, 18.04], [-7.51, 3.42, 18.74], [-6.07, 7.74, 18.9], [-0.66, 0.99, 18.94], [-5.41, 0.1, 18.96], [-5.88, 6.17, 19.31], [-5.31, 2.58, 19.36], [-2.83, 3.2, 19.61], [-7.15, 5.61, 20.16], [-4.68, 6.22, 20.42], [-4.09, 2.6, 20.48], [-4.55, 8.72, 20.84], [-9.31, 7.77, 20.85], [-3.91, 1.03, 20.9], [-2.49, 5.37, 21.02], [-4.3, 3.54, 21.77], [-7.79, 3.54, 21.7], [-6.02, 5.4, 22.43], [-14.32, 1.08, 22.67], [-5.77, 7.82, 22.74], [-8.08, 8.61, 22.81], [-7.52, 2.64, 23.01], [-8.26, 6.12, 23.18], [-3.72, 5.62, 23.26], [-6.29, 3.32, 23.85], [-1.73, 2.5, 24.18], [-2.48, 6.17, 24.2], [-1.85, 0.09, 24.59], [-4.06, 0.97, 24.54], [-9.64, 7.72, 24.69], [-3.92, 3.3, 24.47], [-2.4, 5.13, 25.41], [-14.3, 3.74, 6.9], [-13.11, 5.48, 7.94], [-7.19, 1.08, 7.68], [-13.0, 7.81, 7.69], [-15.13, 8.63, 7.74], [-14.4, 2.65, 8.05], [-15.27, 6.3, 8.13], [-10.76, 5.42, 8.48], [-13.22, 3.13, 9.11], [-8.73, 2.62, 9.05], [-9.47, 6.11, 9.2], [-8.86, 0.14, 9.38], [-11.23, 0.94, 9.5], [-2.66, 7.7, 9.61], [-10.93, 3.39, 9.89], [-9.12, 5.21, 10.5], [-12.69, 5.25, 10.53], [-14.5, 3.4, 11.26], [-13.08, 7.77, 11.39], [-7.68, 1.0, 11.42], [-12.45, 0.08, 11.44], [-12.9, 6.2, 11.81], [-12.31, 2.57, 11.87], [-9.83, 3.19, 12.13], [-14.15, 5.59, 12.67], [-11.68, 6.22, 12.92], [-11.11, 2.63, 12.98], [-11.58, 8.69, 13.33], [-16.33, 7.8, 13.34], [-10.91, 1.05, 13.39], [-9.48, 5.37, 13.55], [-11.35, 3.58, 14.25], [-14.85, 3.58, 14.29], [-12.98, 5.37, 14.99], [-7.41, 1.05, 15.15], [-12.82, 7.8, 15.19], [-15.08, 8.69, 15.21], [-14.61, 2.63, 15.56], [-15.18, 6.22, 15.61], [-10.65, 5.59, 15.86], [-13.35, 3.2, 16.42], [-8.82, 2.58, 16.67], [-9.38, 6.17, 16.73], [-8.91, 0.1, 17.08], [-11.18, 0.99, 17.09], [-16.59, 7.74, 17.14], [-11.01, 3.42, 17.3], [-9.14, 5.21, 18.0], [-12.65, 5.21, 18.04], [-14.52, 3.42, 18.74], [-13.09, 7.74, 18.9], [-7.67, 0.99, 18.94], [-12.42, 0.1, 18.96], [-12.89, 6.17, 19.31], [-12.32, 2.58, 19.36], [-9.84, 3.2, 19.61], [-14.16, 5.6, 20.16], [-11.68, 6.21, 20.42], [-11.1, 2.6, 20.47], [-11.56, 8.7, 20.83], [-16.34, 7.79, 20.83], [-10.91, 1.03, 20.88], [-9.49, 5.37, 21.04], [-11.31, 3.53, 21.77], [-14.87, 3.56, 21.77], [-13.04, 5.41, 22.41], [-7.3, 1.05, 22.66], [-12.78, 7.83, 22.71], [-15.09, 8.64, 22.77], [-14.56, 2.66, 23.07], [-15.24, 6.16, 23.11], [-10.77, 5.64, 23.3], [-13.32, 3.38, 23.88], [-8.78, 2.55, 24.06], [-9.53, 6.15, 24.27], [-8.85, 0.13, 24.53], [-11.06, 0.99, 24.52], [-16.65, 7.74, 24.57], [-10.98, 3.29, 24.44], [-9.53, 5.1, 25.49], [-2.73, 3.05, 43.44], [-13.92, 1.58, 43.62], [-13.91, 1.59, 40.41], [-2.73, 3.05, 40.34], [-2.74, 3.05, 37.19], [-13.93, 1.58, 37.19], [-13.93, 1.58, 34.0], [-2.74, 3.05, 34.0], [-2.78, 2.98, 30.79], [-13.92, 1.67, 31.03], [-12.26, 0.07, 26.26], [-3.54, 2.71, 27.65], [-4.21, 7.44, 43.44], [-15.4, 5.97, 43.62], [-15.4, 5.98, 40.41], [-4.21, 7.44, 40.34], [-4.22, 7.45, 37.19], [-15.41, 5.98, 37.19], [-15.41, 5.98, 34.0], [-4.22, 7.45, 34.0], [-4.25, 7.6, 30.81], [-15.44, 6.0, 30.45], [-14.68, 3.75, 25.95], [-0.77, -0.09, 27.77], [-8.39, 5.98, 43.44], [-5.56, 4.51, 43.62], [-5.55, 4.52, 40.41], [-8.39, 5.98, 40.34], [-8.4, 5.98, 37.19], [-5.57, 4.51, 37.19], [-5.57, 4.51, 34.0], [-8.4, 5.98, 34.0], [-8.32, 5.94, 30.99], [-5.55, 4.62, 30.75], [-3.09, 5.74, 27.52], [-6.1, 6.17, 26.11], [-6.91, 1.58, 43.44], [-4.08, 0.11, 43.62], [-4.07, 0.12, 40.41], [-6.91, 1.58, 40.34], [-6.92, 1.58, 37.19], [-4.09, 0.12, 37.19], [-4.09, 0.12, 34.0], [-6.92, 1.58, 34.0], [-6.88, 1.65, 30.69], [-4.19, 0.05, 30.75], [-5.14, 0.06, 26.39], [-7.72, 1.26, 27.49], [-12.57, 4.51, 43.44], [-9.74, 3.04, 43.62], [-9.73, 3.05, 40.41], [-12.58, 4.51, 40.34], [-12.58, 4.51, 37.19], [-9.75, 3.05, 37.19], [-9.75, 3.05, 34.0], [-12.58, 4.51, 34.0], [-12.6, 4.42, 30.79], [-9.67, 3.05, 30.87], [-7.71, 3.75, 25.78], [-12.0, 2.95, 27.56], [-11.09, 0.11, 43.44], [-11.22, 7.44, 43.62], [-11.21, 7.45, 40.41], [-11.09, 0.11, 40.34], [-11.1, 0.12, 37.19], [-11.23, 7.45, 37.19], [-11.23, 7.45, 34.0], [-11.1, 0.12, 34.0], [-11.11, 0.17, 30.8], [-11.19, 7.2, 30.44], [-10.5, 5.72, 27.5], [-13.21, 6.53, 26.29]], "largest_force_eV_per_A": 0.051}, "notes_on_the_results": {"warnings": ["The joined cell has rearranged, moving an atom of Na in NaI by 2.9 Å, and another search could end elsewhere.", "The crystals have begun to react or mix, and the values include that. These atoms have lost at least half of their shortest bonds to their own crystal, and are bonded to the other: 1 Na of NaI (from I to O)."]}, "run_times": ["structure search with the learned potential PET-MAD and D3 (232 atoms): 705 s on 16 vCPUs (AMD EPYC).", "r²SCAN+rVV10 potentials and edges of a bulk crystal in our DFT code, 2 runs (2 to 32 atoms): 7 to 19 s each on 16 vCPUs (Intel Xeon).", "HSE06 band edges of a bulk crystal in our DFT code (32 atoms): 12 s on 60 vCPUs (AMD EPYC).", "HSE06 band edges of a bulk crystal in our DFT code (2 atoms): 5 s on 16 vCPUs (AMD EPYC).", "r²SCAN+rVV10 relaxation of a slab in our DFT code, 3 runs (72 to 232 atoms): 149 to 929 s each on 16 vCPUs (AMD EPYC, Intel Xeon).", "r²SCAN+rVV10 single point of a slab in our DFT code, 3 runs (72 to 232 atoms): 80 to 511 s each on 16 vCPUs (AMD EPYC, Intel Xeon)."]}